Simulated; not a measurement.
{"series": "Adsorption of ethyl compounds, EtX, on Si(100)-(2×1), with one H on each dimer atom, beyond DFT", "what_changes": "the head group X", "about": "These values are gathered from the members' own records, and the series may have further members that aren't given here. A pair of members is compared in the methods that have both. The methods disagree on it if two put it in opposite orders, each by more than any stated margin, and it's otherwise too close to tell if one is within that margin. Signs are counted likewise. A percentage is null where the mean size is within the margin. Agreement between methods doesn't show that they're right.", "quantities": [{"quantity": "adsorption energy, in eV", "methods_and_checks": ["Plane-wave PAW DFT, with one adsorbate in a periodic slab's cell. A learned potential proposed the poses, r²SCAN+rVV10 relaxed the best, and the other functionals took its lowest structure, which they relaxed again on metals and left as it was elsewhere, so another form may be lower in them. Each value is for the lowest structure found in which the adsorbate stays whole, counted from the clean slab and the free adsorbate, and is negative for binding. A member that reacted in every start, or in effect in its lowest structure, is missing. Reactions weren't searched for and no barrier was calculated, so a member with no remark on a lower product may be only metastable too. Members can also differ in their cell, as each one's coverage shows, and unlike surfaces in their slab's thickness and in how fully they're ended. The methods beyond DFT are single points on r²SCAN+rVV10's structures. The RPA takes the whole slab and PBEsol's orbitals, and rSE adds renormalised single excitations. A CCSD(T)-corrected value is RPA+rSE's on the slab, or failing that r²SCAN+rVV10's, plus CCSD(T)'s difference from it on a capped cluster."], "members": [{"member": "EtOH", "note": "0.8 per nm²; no bond to the surface; in r²SCAN+rVV10 its class is unchecked against measurements; in CCSD(T) its class is unchecked against measurements", "CCSD(T)-corrected": -0.31, "RPA+rSE": -0.35, "RPA": -0.23, "r²SCAN+rVV10": -0.33, "rev-vdW-DF2": -0.3, "RPBE-D3": -0.26, "HSE06-D3": -0.33, "ωB97M-V": -0.39}, {"member": "EtSH", "note": "0.8 per nm²; no bond to the surface; in r²SCAN+rVV10 its class is unchecked against measurements; in RPA+rSE its class is unchecked against measurements", "RPA+rSE": -0.3, "RPA": -0.22, "r²SCAN+rVV10": -0.28, "rev-vdW-DF2": -0.28, "RPBE-D3": -0.27, "HSE06-D3": -0.38, "ωB97M-V": -0.36}], "agreement": {"margin": 0.05, "all methods": {"on_each_member's_sign": {"agree": 2, "disagree": 0}, "on_each_pair's_order": {"agree": 0, "disagree": 0, "too_close_to_tell": 1}}, "RPA against RPA+rSE": {"on_each_member's_sign": {"agree": 2, "disagree": 0}, "on_each_pair's_order": {"agree": 0, "disagree": 0, "too_close_to_tell": 1}, "mean_difference": 0.1, "mean_absolute_difference_as_percent_of_the_mean_size": 30.8, "mean_absolute_difference_in_changes_between_members_as_percent_of_their_mean_size": null}, "r²SCAN+rVV10 against RPA+rSE": {"on_each_member's_sign": {"agree": 2, "disagree": 0}, "on_each_pair's_order": {"agree": 0, "disagree": 0, "too_close_to_tell": 1}, "mean_difference": 0.02, "mean_absolute_difference_as_percent_of_the_mean_size": 6.2, "mean_absolute_difference_in_changes_between_members_as_percent_of_their_mean_size": null}, "rev-vdW-DF2 against RPA+rSE": {"on_each_member's_sign": {"agree": 2, "disagree": 0}, "on_each_pair's_order": {"agree": 0, "disagree": 0, "too_close_to_tell": 1}, "mean_difference": 0.035, "mean_absolute_difference_as_percent_of_the_mean_size": 10.8, "mean_absolute_difference_in_changes_between_members_as_percent_of_their_mean_size": null}, "RPBE-D3 against RPA+rSE": {"on_each_member's_sign": {"agree": 2, "disagree": 0}, "on_each_pair's_order": {"agree": 0, "disagree": 0, "too_close_to_tell": 1}, "mean_difference": 0.06, "mean_absolute_difference_as_percent_of_the_mean_size": 18.5, "mean_absolute_difference_in_changes_between_members_as_percent_of_their_mean_size": null}, "HSE06-D3 against RPA+rSE": {"on_each_member's_sign": {"agree": 2, "disagree": 0}, "on_each_pair's_order": {"agree": 0, "disagree": 0, "too_close_to_tell": 1}, "mean_difference": -0.03, "mean_absolute_difference_as_percent_of_the_mean_size": 15.4, "mean_absolute_difference_in_changes_between_members_as_percent_of_their_mean_size": null}, "ωB97M-V against RPA+rSE": {"on_each_member's_sign": {"agree": 2, "disagree": 0}, "on_each_pair's_order": {"agree": 0, "disagree": 0, "too_close_to_tell": 1}, "mean_difference": -0.05, "mean_absolute_difference_as_percent_of_the_mean_size": 15.4, "mean_absolute_difference_in_changes_between_members_as_percent_of_their_mean_size": null}}}]}